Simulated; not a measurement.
{"formula": "MnCuZn2", "space_group": "P4/mmm", "property": "altermagnetism and spin splitting", "method": {"name": "r²SCAN", "program": "dft", "known_error": "Its classing of a given order agreed with a second analysis for all 137 antiferromagnets in our tests, so it is as sure as the calculated order and structure."}, "notes": ["The remaining notes are on the crystal's structure and ground state.", "r²SCAN can give a metal moments that are too large, or that the real one lacks, and can choose the wrong order."], "structure": {"cell": {"a": 2.826, "c": 6.722}, "sites": [["Mn", "1a", 0, 0, 0], ["Cu", "1b", 0, 0, 0.5], ["Zn", "2h", 0.5, 0.5, 0.2691]], "relaxed_in": "r²SCAN", "starting_structure": "a guess, made by putting other elements into a known structure and scaling its cell"}, "values": {"is_altermagnet": false, "largest_spin_moment_within_a_sphere_μB": 3.86}, "ground_state": {"method": "r²SCAN", "program": "dft", "energy_above_hull_meV_per_atom": 24, "magnetic_order": "antiferromagnetic"}, "notes_on_the_results": {"notes": ["In the calculated order, spins are parallel out to 6.32 Å, and opposed in all of the Mn–Mn pairs at 6.72 Å and in all at 7.29 Å. The real crystal's pattern can be another.", "It isn't an altermagnet, since a translation takes one spin's atoms to the other's, which makes the two spins' bands the same at every k-point. None of the orders that were searched is one."]}}